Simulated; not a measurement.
{"series": "Paramagnetic pairs with a vacancy of Si in 4H-SiC, at the charge 0", "what_changes": "its partner (a small v is a vacancy)", "about": "These values are gathered from the members' own records, and the series may have further members that aren't given here. A pair of members is compared in the methods that have both. The methods disagree on it if two put it in opposite orders, each by more than any stated margin, and it's otherwise too close to tell if one is within that margin. Signs are counted likewise. A percentage is null where the mean size is within the margin. Agreement between methods doesn't show that they're right.", "quantities": [{"quantity": "the principal hyperfine coupling of ¹³C, for the shell and along the axis where it's largest in HSE06, in MHz", "methods_and_checks": ["These are calculated by DFT in VASP, in HSE06, a dielectric-dependent PBE0, r²SCAN and PBEsol, all at HSE06's static structure, with no spin–orbit coupling. Even in the hybrids, a small isotropic part can be off by tens of per cent or more for that reason, as each record's tests on radicals show. Each cell has one k-point. For the same spin density a coupling goes as 1/S. Against measured couplings, HSE06's median error in size was 7% for nuclei other than transition-metal guests' own, which passed our check, and 39% for those, which missed it: d³ and d⁵ ions were too small, and the d⁷ and d⁸ ions of Co, Ni and Cu too large."], "members": [{"member": "Cl_C, S = 1/2", "note": "on the hexagonal site of C and the quasi-cubic site of Si", "HSE06": 211.0, "DD-PBE0": 187.0, "r²SCAN": 245.0, "PBEsol": 141.0}, {"member": "F_C, S = 1/2", "note": "on the hexagonal site of C and the quasi-cubic site of Si", "HSE06": 223.0, "DD-PBE0": 199.0, "r²SCAN": 255.0, "PBEsol": 157.0}, {"member": "F_i, S = 3/2", "note": "on the hexagonal site of Si; another state is lower", "HSE06": 79.2, "DD-PBE0": 76.0, "r²SCAN": 97.9, "PBEsol": 68.5}, {"member": "H_i, S = 3/2", "note": "on the hexagonal site of Si; another state is lower", "HSE06": 75.8, "DD-PBE0": 72.4, "r²SCAN": 93.9, "PBEsol": 62.9}, {"member": "N_C, S = 3/2", "note": "on the hexagonal site of C and the quasi-cubic site of Si; another state is lower", "HSE06": 77.8, "DD-PBE0": 74.3, "r²SCAN": 95.4, "PBEsol": 64.7}, {"member": "O_C, S = 1", "note": "on the hexagonal site of C and the quasi-cubic site of Si; another state is close", "HSE06": 112.0, "DD-PBE0": 105.0, "r²SCAN": 131.0, "PBEsol": 91.6}, {"member": "P_Si, S = 3/2", "note": "on the hexagonal site of Si and the quasi-cubic site of Si; another state is close", "HSE06": 81.1, "DD-PBE0": 76.8, "r²SCAN": 96.1, "PBEsol": 67.5}, {"member": "S_C, S = 1", "note": "on the hexagonal site of C and the hexagonal site of Si; another state is close", "HSE06": 106.0, "DD-PBE0": 98.1, "r²SCAN": 124.0, "PBEsol": 83.5}, {"member": "v_C, S = 1", "note": "on the hexagonal site of Si and the quasi-cubic site of C; another state is close", "HSE06": 114.0, "DD-PBE0": 108.0, "r²SCAN": 131.0, "PBEsol": 95.0}], "agreement": {"margin": 1.0, "all methods": {"on_each_member's_sign": {"agree": 9, "disagree": 0}, "on_each_pair's_order": {"agree": 33, "disagree": 1, "too_close_to_tell": 2}}, "DD-PBE0 against HSE06": {"on_each_member's_sign": {"agree": 9, "disagree": 0}, "on_each_pair's_order": {"agree": 35, "disagree": 0, "too_close_to_tell": 1}, "mean_difference": -9.26, "mean_absolute_difference_as_percent_of_the_mean_size": 7.7, "mean_absolute_difference_in_changes_between_members_as_percent_of_their_mean_size": 14.4}, "r²SCAN against HSE06": {"on_each_member's_sign": {"agree": 9, "disagree": 0}, "on_each_pair's_order": {"agree": 33, "disagree": 1, "too_close_to_tell": 2}, "mean_difference": 21.0, "mean_absolute_difference_as_percent_of_the_mean_size": 17.5, "mean_absolute_difference_in_changes_between_members_as_percent_of_their_mean_size": 11.4}, "PBEsol against HSE06": {"on_each_member's_sign": {"agree": 9, "disagree": 0}, "on_each_pair's_order": {"agree": 35, "disagree": 0, "too_close_to_tell": 1}, "mean_difference": -27.6, "mean_absolute_difference_as_percent_of_the_mean_size": 23.0, "mean_absolute_difference_in_changes_between_members_as_percent_of_their_mean_size": 38.8}}}, {"quantity": "the principal hyperfine coupling of ²⁹Si, for the shell and along the axis where it's largest in HSE06, in MHz", "methods_and_checks": ["These are calculated by DFT in VASP, in HSE06, a dielectric-dependent PBE0, r²SCAN and PBEsol, all at HSE06's static structure, with no spin–orbit coupling. Even in the hybrids, a small isotropic part can be off by tens of per cent or more for that reason, as each record's tests on radicals show. Each cell has one k-point. For the same spin density a coupling goes as 1/S. Against measured couplings, HSE06's median error in size was 7% for nuclei other than transition-metal guests' own, which passed our check, and 39% for those, which missed it: d³ and d⁵ ions were too small, and the d⁷ and d⁸ ions of Co, Ni and Cu too large."], "members": [{"member": "Cl_C, S = 1/2", "note": "on the hexagonal site of C and the quasi-cubic site of Si. In PBEsol this coupling differs between the one k-point and a mesh by 12% of the larger.", "HSE06": 35.5, "DD-PBE0": 30.7, "r²SCAN": 33.3, "PBEsol": 22.1}, {"member": "F_C, S = 1/2", "note": "on the hexagonal site of C and the quasi-cubic site of Si. In PBEsol this coupling differs between the one k-point and a mesh by 16% of the larger.", "HSE06": 34.5, "DD-PBE0": 30.0, "r²SCAN": 32.5, "PBEsol": 22.2}, {"member": "F_i, S = 3/2", "note": "on the hexagonal site of Si; another state is lower", "HSE06": 12.1, "DD-PBE0": 11.1, "r²SCAN": 12.2, "PBEsol": 9.09}, {"member": "H_i, S = 3/2", "note": "on the hexagonal site of Si; another state is lower", "HSE06": 11.2, "DD-PBE0": 10.2, "r²SCAN": 11.2, "PBEsol": 8.16}, {"member": "N_C, S = 3/2", "note": "on the hexagonal site of C and the quasi-cubic site of Si; another state is lower. In PBEsol this coupling differs between the one k-point and a mesh by 14% of the larger.", "HSE06": 11.8, "DD-PBE0": 10.8, "r²SCAN": 11.8, "PBEsol": 9.21}, {"member": "O_C, S = 1", "note": "on the hexagonal site of C and the quasi-cubic site of Si; another state is close", "HSE06": 14.7, "DD-PBE0": 13.2, "r²SCAN": 14.3, "PBEsol": 10.8}, {"member": "P_Si, S = 3/2", "note": "on the hexagonal site of Si and the quasi-cubic site of Si; another state is close", "HSE06": 10.6, "DD-PBE0": 9.58, "r²SCAN": 10.5, "PBEsol": 7.79}, {"member": "S_C, S = 1", "note": "on the hexagonal site of C and the hexagonal site of Si; another state is close. In PBEsol this coupling differs between the one k-point and a mesh by 16% of the larger.", "HSE06": 14.5, "DD-PBE0": 12.9, "r²SCAN": 13.8, "PBEsol": 9.91}, {"member": "v_C, S = 1", "note": "on the hexagonal site of Si and the quasi-cubic site of C; another state is close", "HSE06": 13.0, "DD-PBE0": 11.7, "r²SCAN": 12.6, "PBEsol": 9.66}], "agreement": {"margin": 1.0, "all methods": {"on_each_member's_sign": {"agree": 9, "disagree": 0}, "on_each_pair's_order": {"agree": 25, "disagree": 0, "too_close_to_tell": 11}}, "DD-PBE0 against HSE06": {"on_each_member's_sign": {"agree": 9, "disagree": 0}, "on_each_pair's_order": {"agree": 28, "disagree": 0, "too_close_to_tell": 8}, "mean_difference": -1.97, "mean_absolute_difference_as_percent_of_the_mean_size": 11.2, "mean_absolute_difference_in_changes_between_members_as_percent_of_their_mean_size": 15.4}, "r²SCAN against HSE06": {"on_each_member's_sign": {"agree": 9, "disagree": 0}, "on_each_pair's_order": {"agree": 28, "disagree": 0, "too_close_to_tell": 8}, "mean_difference": -0.633, "mean_absolute_difference_as_percent_of_the_mean_size": 3.7, "mean_absolute_difference_in_changes_between_members_as_percent_of_their_mean_size": 9.5}, "PBEsol against HSE06": {"on_each_member's_sign": {"agree": 9, "disagree": 0}, "on_each_pair's_order": {"agree": 25, "disagree": 0, "too_close_to_tell": 11}, "mean_difference": -5.44, "mean_absolute_difference_as_percent_of_the_mean_size": 31.0, "mean_absolute_difference_in_changes_between_members_as_percent_of_their_mean_size": 42.6}}}]}